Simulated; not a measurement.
{"material": "amorphous As₂₉Ge₇Te₆₄", "family": "chalcogenide glasses", "design": {"Ge": 7, "As": 29, "Sb": 0, "Si": 0, "Ga": 0, "chalcogens": {"Te": 100}}, "nominal_atomic_percent": {"As": 29, "Ge": 7, "Te": 64.0}, "method": "One small cell of this glass, which a learned potential quenched from the melt. r²SCAN-D3 in the DFT code relaxed the atoms without spin, in a cell whose volume the potential had set, and HSE06 was run on the result. A gap lies between a cell's highest filled and lowest empty levels at Γ. The gap without tail states leaves about four orbitals per hundred atoms out of each band. The formation energy is from the elements' crystals, with no correction. The quench is many orders of magnitude faster than any real melt's, and the glass has no hydrogen or pores, so a deposited film may be denser or lighter. This composition may crystallise or unmix when it is really melted. In tests r²SCAN-D3 lowered the potential's resting cells by 20 to 75 meV/atom, so the potential's structures are approximate.", "check_against_measurements": "None of these values has been checked against measurements.", "atoms_in_the_cell": {"As": 24, "Ge": 6, "Te": 53}, "shows_crystalline_order": false, "formation_energy_ev_per_atom": 0.092, "r2scan_gap_ev": 0.65, "r2scan_gap_without_tail_states_ev": 1.075, "hse06_gap_ev": 0.975, "hse06_gap_without_tail_states_ev": 1.413, "relaxation": {"converged": true, "steps": 22, "energy_change_ev": -3.104, "largest_force_left_ev_per_angstrom": 0.055}, "structure_from_the_learned_potential": {"cubic_cell_side_angstrom": 14.055, "positions_angstrom": {"As": [[7.0, 11.192, 1.916], [7.19, 13.499, 0.959], [3.286, 2.777, 5.96], [2.784, 2.303, 8.34], [5.941, 5.215, 8.27], [11.664, 12.467, 11.274], [9.885, 1.414, 3.0], [10.183, 10.424, 11.139], [1.532, 0.176, 8.1], [8.005, 7.979, 0.105], [8.932, 7.542, 2.417], [12.662, 2.327, 8.032], [7.445, 0.937, 2.953], [0.244, 10.64, 12.322], [11.951, 8.987, 10.094], [1.457, 10.711, 6.664], [3.328, 13.127, 10.587], [5.067, 1.182, 8.411], [8.621, 5.693, 13.364], [7.991, 9.844, 5.505], [5.04, 8.124, 2.577], [2.83, 5.243, 10.46], [5.444, 1.526, 5.983], [6.715, 3.188, 2.009]], "Ge": [[12.99, 10.726, 3.486], [5.015, 11.648, 7.511], [1.573, 8.166, 4.285], [10.662, 13.461, 1.745], [10.574, 8.818, 8.048], [4.738, 0.938, 13.532]], "Te": [[8.742, 7.036, 8.54], [0.283, 2.858, 2.562], [12.987, 11.146, 6.089], [9.109, 1.983, 7.109], [6.179, 3.069, 9.817], [3.557, 10.753, 9.505], [2.655, 10.559, 4.244], [13.487, 3.599, 12.479], [10.454, 11.193, 3.026], [10.686, 6.186, 11.787], [3.78, 5.251, 6.731], [1.317, 8.085, 6.9], [9.327, 13.251, 13.566], [0.448, 4.881, 5.527], [3.114, 6.393, 3.166], [10.69, 9.963, 13.702], [10.271, 0.225, 5.309], [12.226, 7.617, 13.598], [3.334, 4.679, 12.959], [11.669, 7.933, 5.888], [9.382, 11.073, 7.453], [1.59, 12.896, 12.563], [5.697, 9.268, 6.625], [13.788, 4.723, 8.204], [13.97, 1.153, 10.007], [4.002, 0.15, 1.905], [13.893, 4.937, 0.84], [2.592, 2.033, 12.541], [10.155, 5.583, 5.858], [7.546, 3.588, 5.487], [7.005, 13.013, 8.414], [5.459, 7.268, 0.131], [4.113, 2.997, 2.521], [13.503, 8.248, 2.752], [0.639, 12.334, 2.383], [10.328, 13.856, 9.482], [13.506, 11.127, 9.706], [5.52, 12.987, 12.07], [7.522, 8.577, 10.487], [2.19, 8.88, 12.412], [11.261, 2.049, 13.084], [1.003, 7.126, 10.65], [3.774, 13.351, 5.856], [4.994, 6.824, 10.174], [6.898, 6.677, 3.807], [14.02, 1.039, 6.182], [7.034, 12.047, 4.394], [6.738, 2.646, 13.501], [13.033, 13.924, 0.774], [4.42, 11.214, 1.391], [9.772, 5.17, 1.619], [9.935, 2.314, 10.657], [12.107, 4.101, 4.282]]}}, "structure_relaxed_by_dft": {"cubic_cell_side_angstrom": 14.055, "positions_angstrom": {"As": [[6.759, 11.016, 1.64], [7.036, 13.416, 0.904], [3.472, 2.545, 5.941], [3.087, 2.113, 8.383], [5.877, 5.485, 8.098], [12.541, 13.444, 11.072], [9.772, 1.365, 3.057], [9.981, 10.389, 11.183], [2.01, 13.972, 8.007], [7.826, 8.42, 13.921], [8.977, 7.53, 1.993], [12.79, 1.964, 8.051], [7.408, 0.666, 3.009], [0.123, 10.673, 12.313], [11.777, 8.936, 10.36], [1.658, 10.486, 6.672], [3.324, 12.902, 10.629], [5.404, 1.259, 8.511], [8.427, 6.366, 12.626], [7.675, 9.179, 5.257], [4.837, 8.135, 2.224], [2.768, 5.299, 10.405], [5.736, 1.472, 6.043], [6.782, 2.956, 2.184]], "Ge": [[13.101, 10.842, 3.614], [5.176, 11.269, 7.854], [1.595, 8.17, 4.025], [10.774, 13.507, 1.865], [10.472, 8.84, 8.222], [4.647, 1.092, 13.506]], "Te": [[8.867, 6.859, 8.773], [0.507, 3.358, 2.899], [13.148, 11.055, 6.235], [9.369, 2.307, 7.012], [6.298, 3.419, 9.678], [3.79, 10.397, 9.925], [2.716, 10.564, 4.227], [13.331, 3.798, 12.699], [10.571, 11.34, 3.313], [10.892, 6.556, 11.478], [3.926, 5.084, 6.312], [1.374, 7.849, 6.61], [9.358, 13.139, 13.761], [0.391, 4.704, 5.808], [2.893, 6.408, 2.618], [10.579, 10.075, 13.745], [10.155, 0.187, 5.371], [12.274, 7.772, 13.591], [2.962, 4.812, 12.992], [11.623, 8.207, 5.989], [9.326, 11.02, 7.2], [1.775, 12.644, 12.767], [5.535, 8.88, 6.761], [13.562, 4.555, 8.483], [0.062, 1.306, 10.195], [4.014, 0.057, 1.842], [13.169, 4.966, 1.109], [2.334, 2.157, 12.866], [10.062, 5.805, 6.0], [7.298, 3.607, 5.736], [7.427, 12.444, 8.622], [5.498, 7.06, 14.012], [4.185, 2.851, 2.63], [13.374, 8.386, 2.761], [0.771, 12.535, 2.678], [10.531, 13.821, 9.415], [13.559, 11.364, 9.766], [5.579, 13.272, 11.937], [7.812, 8.896, 10.641], [2.007, 8.845, 12.313], [11.018, 2.186, 13.044], [0.837, 7.102, 10.424], [3.885, 13.033, 6.279], [4.778, 6.944, 10.091], [6.976, 7.016, 3.646], [0.226, 0.797, 6.23], [6.885, 11.504, 4.199], [6.703, 2.691, 13.634], [13.105, 0.021, 0.975], [4.221, 11.08, 0.967], [9.266, 5.231, 0.826], [9.731, 2.209, 10.632], [11.998, 4.232, 4.585]]}}, "run_times": ["a learned potential's quench at 0.5 K/ps in LAMMPS, 4 melts to a run, 4 runs (400 atoms): 7,585 to 7,648 s each on 4 vCPUs (AMD EPYC).", "a learned potential's quench of 6 small cells in LAMMPS (83 atoms): 212 s on 4 vCPUs (AMD EPYC).", "r²SCAN-D3 relaxation, 6 runs (81 to 83 atoms): 149 to 409 s each on 16 vCPUs (AMD EPYC, Intel Xeon).", "r²SCAN-D3 single point, 6 runs (81 to 83 atoms): 20 to 64 s each on 16 vCPUs (AMD EPYC, Intel Xeon).", "HSE06 single point, 6 runs (81 to 83 atoms): 241 to 657 s each on 16 vCPUs (AMD EPYC, Intel Xeon)."]}